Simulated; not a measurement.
{"formula": "Sr2Ir3O9", "space_group": "I23", "property": "orbital make-up of the electronic states", "method": {"name": "r²SCAN, with Löwdin's projections of the states", "program": "our DFT code", "known_error": "In our tests on 61 crystals, our DFT code and VASP agreed within 0.05 eV on a centre and 1 point on a share nine times in ten, but another choice of orbitals often changes a share by 10 to 60% of itself, and typically moves a centre by 0.1 eV, or by 0.3 for an early metal's d and 0.7 for a metal's p."}, "notes": ["Our DFT code projects the states on free atoms' orbitals, made orthogonal by Löwdin's method, and our own script averages over energy, so counts and shares are approximate.", "A shell's centre is the mean energy of the middle 80% of its filled states, over all its element's atoms, and its marks are the means around their 10% and 90% points. Its count includes its share of the bonds, so a formally empty shell has one too.", "What a shell has below the lowest energy that is counted, as in the 2s bands of N, O and F, is left out, so its count can be short.", "Energies are from the Fermi level, and states are counted down to −12 eV. A shell may have gaps between its marks, so its centre is a mean and needn't be a level. Weight in a distant band can pull a mark far out, and the centre too.", "Densities of states are of both spins, and are converged to about 5%, except beside narrow peaks and in dips. Those at the Fermi level are averaged over about 0.1 eV, so beside a steep edge they take in its tail.", "The rest of the states lies in shells that aren't named, such as most elements' outer s, or in no orbital, as between the atoms. Most metals' empty p shells aren't projected on, so their neighbours' counts and shares take in part of that weight.", "The empty d shell of Sr is projected on for the shares, and not for the counts.", "The d shell of Sr is wide enough to take in part of the neighbours' states, so its weight at the Fermi level can be too high.", "These states are calculated without spin–orbit coupling, which would split Ir 5d.", "The remaining notes are on the crystal's structure and ground state.", "Without a U, r²SCAN can turn an insulating oxide or halide with moments into a metal.", "r²SCAN can give a metal moments that are too large, or that the real one lacks, and can choose the wrong order."], "structure": {"cell": {"a": 9.167}, "sites": [["Sr", "8c", 0.1963, 0.1963, 0.1963], ["Ir", "12e", 0.3634, 0.5, 0], ["O", "12d", 0.3316, 0, 0], ["O", "24f", 0.0179, 0.3472, 0.7148]], "relaxed_in": "r²SCAN", "starting_structure": "a guess, made by putting other elements into another crystal's structure, and relaxing or resizing it with learned potentials"}, "values": {"filled_shells": {"Ir 5d": {"electrons_per_atom": 6.5, "centre_eV": -4.65, "lower_mark_eV": -7.7, "upper_mark_eV": -0.5}, "O 2p": {"electrons_per_atom": 4.9, "centre_eV": -4.14, "lower_mark_eV": -7.4, "upper_mark_eV": -1.4}}, "states_at_the_fermi_level_per_eV_per_atom": 0.13, "mean_states_per_eV_per_atom_in_ranges_from_the_fermi_level": {"−1.5 to 0 eV": 0.45, "−0.3 to 0 eV": 0.47, "0 to 0.3 eV": 0.099, "0 to 1.5 eV": 0.24}, "shares_at_the_fermi_level_percent": {"Ir 5d": 52, "O 2p": 43, "Sr 4d": 2, "the rest": 2}, "states_at_the_fermi_level_per_eV_per_atom_of_its_element": {"Sr 4d": 0.016, "Ir 5d": 0.31, "O 2p": 0.086}}, "ground_state": {"method": "r²SCAN", "program": "our DFT code", "energy_above_hull_meV_per_atom": 12, "magnetic_order": "ferromagnetic"}, "notes_on_the_results": {"notes": ["Within 1.5 eV of the Fermi level the density of states, per eV and atom and averaged over about 0.1 eV, is highest (0.90) at +0.60 eV. It stays above half of that from +0.43 to +0.83 eV. Within 1.5 eV of the Fermi level it is lowest (0.000) at the upper end of that range.", "The remaining notes are on the crystal's structure and ground state.", "Spin–orbit coupling takes the ground state's density of states at the Fermi level from 0.13 to 0.41 per eV per atom.", "Spin–orbit coupling takes the ground state's largest spin moment from 0.29 to 0.16 μB."]}, "run_times": {"this_property": ["Our DFT code, r²SCAN single point with density of states, 2 runs (28 atoms, 6×6×6 k-mesh, 10×10×10 k-mesh for the density of states, spin-polarised): 2.3 to 2.5 min each on 16 vCPUs (AMD EPYC).", "Of these, the runs added for the analysis of the shells (methods run: r²SCAN) used 36 vCPU-minutes.", "Of these, the runs added for the analysis of the Fermi level (methods run: r²SCAN) used 39 vCPU-minutes.", "A calculation may also rest on runs that weren't added for it."]}}